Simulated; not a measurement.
{"material": "Imma Zn₂SnO₄(101) [spinel (111)] on R-3m MgCN₂(01-12)", "family": "junctions of semiconductors and insulators", "design": {"substrate": "MgCN2", "film": "Zn2SnO4", "fit": 1}, "method": "One abrupt interface between two stoichiometric slabs in vacuum, at 0 K, with the film strained to the substrate. Indices are on the axes of each space group's standard setting. Each crystal was relaxed beforehand in r²SCAN+rVV10 in VASP. The learned potential PET-MAD ranked its faces and endings, and with D3 chose the arrangement, and but for magnetic metals and some other magnets set the film's thinning and inner displacements and each slab's far face, which DFT holds as they are. r²SCAN+rVV10 in our DFT code (PAW, 480 eV, dipole correction) relaxed up to 6 Å on each side of the interface, and the same atoms of each slab alone, for up to three pairs of endings. The values are those of the pair with the highest work of separation less the cost of its two cuts, which is the potential's less what the bare slabs gain in DFT. Band edges are those of the unstrained bulk crystals in HSE06, plus any spin–orbit shift from r²SCAN in VASP, lined up by the atoms' potentials in each slab's middle, and followed to the interface along any field there.", "check_against_measurements": {"summary": "The valence offsets were compared with published measurements on 103 pairs, whatever face was measured, and the conduction offsets on 40, many of them derived from measured gaps. They were 0.91 and 0.93 eV off (root mean square). Half of the valence offsets were within 0.38 eV, but 19 missed by over 1 eV, and the worst by 3.9 eV. Sorted afterwards, those with a face that is said to be made neutral by a partly filled plane, or with a warning of a field, did no better than predicting no change, and those with a gap of over 6 eV were about 1.2 eV off. The work and the dipole are unchecked. About a fifth of the library was added after this comparison: most of its magnets, ordered alloys and semimetals, every crystal of over 24 atoms, and those with Pr, Nd or a noble gas.", "properties": {"valence offset": {"bar": "missed, with a mean error in a change of 0.92 eV, against a bar of 0.35 and 1.76 for predicting no change", "least_change_taken_as_resolved": "0.95 eV"}, "conduction offset": {"bar": "missed, with a mean error in a change of 0.70 eV, against a bar of 0.35 and 1.42 for predicting no change", "least_change_taken_as_resolved": "0.95 eV"}}}, "known_limit": "Our DFT code often warns that a k-mesh, which is shifted off Γ, lacks the crystal's symmetry. For 107 bulk crystals with that warning, the HSE06 gaps were within 0.1 eV of VASP's. Its effect on the slabs is untested.", "warnings": ["Zn₂SnO₄ is a small ordered cell, which stands for a crystal whose mixed atoms are usually disordered. Its gap and band edges may differ from a random one's by a few tenths of an eV.", "Nothing tests how far the two crystals would react in time, or whether this interface could be grown. Other faces, endings or oxygen contents can give very different values."], "caution": "Some of these results are doubtful; see the notes after them.", "substrate": {"formula": "MgCN2", "space_group": "R-3m", "lattice_lengths_A": [3.243, 3.243, 14.116], "face": "(01-12)", "cells_in_the_ending": 1, "outer_planes_before_relaxing": "N, MgC at 0.5 Å, N at 0.9 Å, N at 2.6 Å", "on_the_relaxed_bare_face": "each element's outermost atom lies at a depth of 0.0 Å for N, 0.3 Å for C and 0.5 Å for Mg", "hse06_gap_eV": 5.03, "r2scan_rvv10_gap_without_spin_orbit_coupling_eV": 4.21, "spin_orbit_coupling_included": false, "bare_ionisation_energy_eV": 6.16, "bare_electron_affinity_eV": 1.13}, "film": {"formula": "Zn2SnO4", "space_group": "Imma", "lattice_lengths_A": [5.984, 6.236, 8.66], "face": "(101)", "cells_in_the_ending": 2, "outer_planes_before_relaxing": "Zn, Zn₂ at 0.7 Å, O₈ at 1.3 Å, Zn₂Sn₄ at 2.5 Å", "on_the_relaxed_bare_face": "each element's outermost atom lies at a depth of 0.0 Å for Zn, 0.3 Å for O and 1.7 Å for Sn", "note": "The lattice lengths are the unstrained crystal's, and the bare levels the strained film's.", "hse06_gap_eV": 2.82, "r2scan_rvv10_gap_without_spin_orbit_coupling_eV": 1.53, "spin_orbit_coupling_included": true, "bare_ionisation_energy_eV": 7.01, "bare_electron_affinity_eV": 4.19}, "fit": "2 cells of Zn₂SnO₄(101) on 4 of MgCN₂(01-12), with [1-1-1] along [20-2-1], in 65.7 Å² and 252 atoms; the film is strained by +4.0% and −3.8% in the plane and +0.0% along its normal", "values": {"valence_offset_eV": -1.03, "conduction_offset_eV": -3.24, "work_of_separation_J_per_m2": 1.14, "shortest_distance_across_A": 1.96, "interface_dipole_eV": -0.17, "alignment": "staggered (type II), with the lower conduction edge in Zn₂SnO₄ and the higher valence edge in MgCN₂"}, "standard_errors": {}, "definitions": {"valence_offset_eV": "The film's valence edge less the substrate's.", "conduction_offset_eV": "The film's conduction edge less the substrate's.", "work_of_separation_J_per_m2": "The energy to part the interface into two relaxed slabs, with the film still strained.", "shortest_distance_across_A": "The shortest distance between an atom of the substrate and one of the film.", "interface_dipole_eV": "How far joining raises the film's levels against the substrate's, from where a common vacuum level puts them."}, "search": ["the learned potential PET-MAD, with D3's dispersion, relaxed 32 placings, and has a work of separation of 1.14 J/m² for this one", "MgCN₂ ends, before relaxing and in one cell of its face, in N, MgC at 0.5 Å, N at 0.9 Å, N at 2.6 Å", "Zn₂SnO₄(101) is made neutral by a partly filled outer plane, and ends, before relaxing and in 2 cells of its face, in Zn, Zn₂ at 0.7 Å, O₈ at 1.3 Å, Zn₂Sn₄ at 2.5 Å", "Zn₂SnO₄'s indices are on its ordered cell's axes, and its (101) is the (111) face of its parent spinel"], "other_endings": [], "bonding": "shortest distance across 1.96 Å (Zn–N, the film's atom first); contacts within 1.17 times their covalent radii and 0.7 Å of both atoms' shortest: Zn–N 4.6 per nm² at 1.96–2.06 Å, O–Mg 4.6 per nm² at 2.30–2.41 Å", "structure": {"cell_A": [[3.243, 5.064, 0.0], [-9.729, 5.064, 0.0], [0.0, 0.0, 56.0]], "symbols": "N Mg C N N Mg C N N Mg C N N Mg C N N Mg C N N Mg C N N Mg C N N Mg C N N Mg C N N Mg C N N Mg C N N Mg C N N Mg C N N Mg C N N Mg C N N Mg C N N Mg C N N Mg C N N Mg C N N Mg C N N Mg C N N Mg C N N Mg C N N Mg C N N Mg C N N Mg C N N Mg C N N Mg C N Zn Zn Zn O O O O O O O O Zn Sn Sn Zn Sn Sn O O O O O O O O Zn Zn Zn Zn Zn Zn O O O O O O O O Zn Sn Sn Zn Sn Sn O O O O O O O O Zn Zn Zn Zn Zn Zn O O O O O O O O Zn Sn Sn Zn Sn Sn O O O O O O O O Zn Zn Zn Zn Zn Zn O O O O O O O O Zn Sn Sn Zn Sn Sn O O O O O O O O Zn Zn Zn Zn Zn Zn O O O O O O O O Zn Sn Sn Zn Sn Sn O O O O O O O O Zn Zn Zn", "substrate_atoms": 112, "positions_from_the_learned_potential_A": [[-4.87, 7.54, 7.32], [-6.49, 3.78, 7.76], [-4.86, 6.38, 7.65], [-4.86, 5.2, 8.02], [-6.49, 3.56, 9.9], [-8.11, 4.95, 10.26], [-6.49, 7.47, 10.31], [-6.49, 6.33, 10.72], [-8.11, 4.58, 12.44], [-6.49, 5.98, 12.89], [-4.86, 8.51, 12.89], [-4.86, 7.37, 13.35], [-3.24, 5.62, 15.05], [-4.86, 7.01, 15.5], [-6.49, 4.48, 15.5], [-6.49, 8.41, 15.96], [-4.86, 6.66, 17.66], [-6.49, 8.05, 18.11], [-4.86, 5.52, 18.11], [-8.11, 4.38, 18.57], [-3.24, 7.7, 20.29], [-4.88, 9.12, 20.74], [-6.48, 6.54, 20.72], [-6.49, 5.4, 21.15], [-4.86, 8.79, 22.95], [-6.57, 5.14, 23.43], [-4.87, 7.63, 23.29], [-4.87, 6.45, 23.6], [-1.62, 7.54, 7.32], [-3.24, 3.78, 7.76], [-1.62, 6.38, 7.65], [-1.62, 5.2, 8.02], [-3.24, 3.56, 9.9], [-4.87, 4.95, 10.26], [-3.24, 7.47, 10.31], [-3.24, 6.33, 10.72], [-4.86, 4.58, 12.44], [-3.24, 5.98, 12.89], [-4.86, 3.44, 12.89], [-1.62, 7.37, 13.35], [-0.0, 5.62, 15.05], [-1.62, 7.01, 15.5], [-3.24, 4.48, 15.5], [-3.24, 8.41, 15.96], [-1.62, 6.66, 17.66], [-3.24, 8.05, 18.11], [-1.62, 5.52, 18.11], [-4.86, 4.38, 18.57], [-3.25, 2.64, 20.29], [-4.89, 4.05, 20.7], [-3.25, 6.55, 20.7], [-3.26, 5.4, 21.12], [-4.9, 3.77, 22.95], [-3.27, 5.09, 23.25], [-4.89, 2.59, 23.23], [-1.63, 6.46, 23.48], [-8.11, 7.54, 7.32], [-6.49, 8.85, 7.76], [-8.11, 6.38, 7.65], [-8.11, 5.2, 8.02], [-6.49, 8.62, 9.9], [1.62, 4.95, 10.26], [-0.0, 2.41, 10.31], [-0.0, 1.26, 10.72], [1.62, 4.58, 12.44], [-0.0, 0.91, 12.89], [1.62, 3.44, 12.89], [-8.11, 7.37, 13.35], [-6.49, 5.62, 15.05], [-8.11, 7.01, 15.5], [-6.49, 9.55, 15.5], [0.0, 3.34, 15.96], [-8.11, 6.66, 17.66], [0.0, 2.99, 18.11], [-8.11, 5.52, 18.11], [1.62, 4.38, 18.57], [-6.47, 7.69, 20.29], [1.65, 4.03, 20.76], [0.01, 1.49, 20.72], [0.01, 0.35, 21.14], [1.67, 3.8, 22.97], [-9.68, 5.12, 23.46], [1.64, 2.6, 23.26], [-8.12, 6.5, 23.5], [-1.62, 2.48, 7.32], [-0.0, 3.78, 7.76], [-1.62, 1.31, 7.65], [1.62, 5.2, 8.02], [-0.0, 3.56, 9.9], [-1.62, 4.95, 10.26], [-3.24, 2.41, 10.31], [-0.0, 6.33, 10.72], [-1.62, 4.58, 12.44], [-0.0, 5.98, 12.89], [-1.62, 3.44, 12.89], [-1.62, 2.3, 13.35], [-0.0, 0.56, 15.05], [-1.62, 1.95, 15.5], [-0.0, 4.48, 15.5], [-3.24, 3.34, 15.96], [-1.62, 1.59, 17.66], [-3.24, 2.99, 18.11], [1.62, 5.52, 18.11], [-1.62, 4.38, 18.57], [0.0, 2.64, 20.3], [-1.61, 4.03, 20.71], [-0.0, 6.56, 20.71], [0.0, 5.41, 21.13], [-1.63, 3.76, 22.93], [0.05, 5.07, 23.29], [-1.63, 2.59, 23.29], [-1.63, 1.42, 23.62], [-4.81, 4.9, 48.68], [-8.2, 4.76, 48.28], [-1.47, 4.79, 48.31], [-0.12, 0.46, 48.05], [-6.49, 5.54, 48.24], [-3.15, 5.69, 48.38], [0.13, 5.64, 48.1], [-4.86, 7.94, 48.04], [-1.6, 2.98, 47.94], [1.61, 2.89, 47.97], [-4.84, 3.15, 47.83], [-4.9, 4.54, 46.09], [-3.25, 7.21, 47.02], [-6.51, 7.2, 47.01], [1.6, 4.68, 47.09], [0.01, 2.11, 46.95], [-3.17, 2.15, 46.93], [-4.84, 6.4, 45.82], [-1.61, 1.33, 45.76], [-8.05, 6.32, 45.81], [-1.66, 6.34, 45.88], [-6.48, 3.6, 45.59], [-6.6, 8.75, 45.7], [0.15, 3.71, 45.69], [-3.29, 3.66, 45.54], [-8.2, 4.51, 45.09], [-1.53, 4.46, 45.11], [-4.86, 2.63, 44.37], [1.64, 2.9, 44.5], [-4.85, 6.36, 43.75], [-1.61, 1.3, 43.75], [-6.59, 7.15, 43.14], [-3.12, 7.14, 43.14], [-3.35, 2.08, 43.14], [0.12, 2.08, 43.14], [-4.86, 4.48, 43.09], [1.63, 4.48, 43.09], [-8.1, 4.48, 43.1], [-1.61, 4.48, 43.1], [-1.61, 6.25, 41.96], [-3.23, 3.72, 41.96], [-6.48, 3.72, 41.96], [-8.1, 6.25, 41.96], [-6.48, 8.79, 41.96], [0.01, 3.72, 41.96], [-4.86, 2.97, 40.83], [1.63, 2.97, 40.83], [-4.85, 8.02, 40.84], [-1.61, 2.96, 40.84], [-3.12, 5.36, 40.78], [-6.59, 5.36, 40.79], [0.12, 0.3, 40.78], [-0.11, 5.36, 40.79], [-4.86, 6.15, 40.18], [-1.62, 1.08, 40.18], [-1.61, 4.62, 39.5], [-8.1, 4.62, 39.5], [-4.85, 3.09, 38.82], [1.64, 3.09, 38.82], [-6.59, 3.87, 38.22], [-3.12, 3.87, 38.22], [-0.11, 3.87, 38.22], [-6.36, 8.93, 38.22], [-1.62, 6.27, 38.17], [-8.1, 6.27, 38.17], [-4.86, 6.27, 38.18], [-1.61, 1.2, 38.18], [-1.61, 2.98, 37.04], [0.01, 5.51, 37.04], [-3.23, 5.51, 37.04], [-4.86, 8.04, 37.04], [-6.48, 5.51, 37.04], [0.01, 0.45, 37.04], [-1.61, 4.76, 35.91], [-8.1, 4.76, 35.91], [-4.85, 4.75, 35.91], [1.63, 4.75, 35.91], [-3.12, 2.09, 35.86], [-3.35, 7.15, 35.86], [-6.37, 7.15, 35.86], [-0.11, 2.09, 35.86], [-4.86, 2.87, 35.26], [1.62, 2.87, 35.26], [-1.61, 1.34, 34.58], [-4.86, 6.41, 34.58], [-1.61, 4.88, 33.9], [-8.09, 4.88, 33.9], [-3.35, 5.66, 33.3], [0.12, 5.66, 33.3], [-0.11, 0.6, 33.3], [-6.36, 5.66, 33.3], [-1.62, 3.0, 33.25], [-4.86, 8.06, 33.25], [-4.86, 2.99, 33.25], [1.63, 2.99, 33.25], [1.63, 4.77, 32.12], [0.01, 2.24, 32.12], [-3.23, 2.24, 32.12], [-4.86, 4.77, 32.12], [-3.23, 7.3, 32.12], [-6.48, 7.3, 32.12], [-1.61, 1.48, 30.98], [-4.86, 6.55, 30.98], [-1.61, 6.54, 30.99], [-8.1, 6.54, 30.99], [0.12, 3.88, 30.94], [-3.35, 3.88, 30.94], [-6.37, 3.88, 30.94], [-6.59, 8.94, 30.94], [-1.6, 4.61, 30.42], [-8.13, 4.67, 30.26], [1.63, 2.99, 29.58], [-4.86, 3.32, 29.74], [-1.52, 1.42, 29.0], [-4.94, 6.55, 29.0], [-3.25, 2.3, 28.56], [0.14, 2.2, 28.38], [-6.62, 7.27, 28.39], [-3.2, 7.37, 28.57], [1.61, 4.67, 28.21], [-4.83, 4.69, 28.19], [-1.61, 4.59, 28.29], [-8.11, 4.69, 28.21], [-8.11, 6.23, 26.78], [-6.48, 8.83, 27.11], [0.04, 3.74, 27.1], [-1.6, 6.44, 28.06], [-3.21, 3.76, 27.14], [-6.52, 3.78, 27.16], [1.64, 2.96, 26.11], [-4.87, 2.74, 26.37], [-1.63, 2.93, 26.21], [-4.84, 7.94, 26.25], [0.11, 0.2, 25.76], [-0.01, 5.21, 25.68], [-3.28, 5.13, 25.65], [-6.56, 5.2, 25.74], [-1.56, 1.12, 25.65], [-4.92, 6.17, 25.64], [-1.65, 6.14, 25.42]], "relaxed_positions_A": [[-4.87, 7.54, 7.32], [-6.49, 3.78, 7.76], [-4.86, 6.38, 7.65], [-4.86, 5.2, 8.02], [-6.49, 3.56, 9.9], [-8.11, 4.95, 10.26], [-6.49, 7.47, 10.31], [-6.49, 6.33, 10.72], [-8.11, 4.58, 12.44], [-6.49, 5.98, 12.89], [-4.86, 8.51, 12.89], [-4.86, 7.37, 13.35], [-3.24, 5.62, 15.05], [-4.86, 7.01, 15.5], [-6.49, 4.48, 15.5], [-6.49, 8.41, 15.96], [-4.86, 6.66, 17.66], [-6.49, 8.05, 18.11], [-4.86, 5.52, 18.11], [-8.11, 4.38, 18.57], [-3.24, 7.71, 20.3], [-4.88, 9.12, 20.73], [-6.48, 6.56, 20.73], [-6.49, 5.41, 21.16], [-4.86, 8.82, 22.96], [-6.57, 5.17, 23.44], [-4.86, 7.65, 23.3], [-4.86, 6.47, 23.62], [-1.62, 7.54, 7.32], [-3.24, 3.78, 7.76], [-1.62, 6.38, 7.65], [-1.62, 5.2, 8.02], [-3.24, 3.56, 9.9], [-4.87, 4.95, 10.26], [-3.24, 7.47, 10.31], [-3.24, 6.33, 10.72], [-4.86, 4.58, 12.44], [-3.24, 5.98, 12.89], [-4.86, 3.44, 12.89], [-1.62, 7.37, 13.35], [0.0, 5.62, 15.05], [-1.62, 7.01, 15.5], [-3.24, 4.48, 15.5], [-3.24, 8.41, 15.96], [-1.62, 6.66, 17.66], [-3.24, 8.05, 18.11], [-1.62, 5.52, 18.11], [-4.86, 4.38, 18.57], [-3.26, 2.66, 20.3], [-4.89, 4.06, 20.7], [-3.25, 6.56, 20.7], [-3.26, 5.41, 21.11], [-4.9, 3.8, 22.96], [-3.27, 5.11, 23.25], [-4.89, 2.62, 23.24], [-1.63, 6.48, 23.5], [-8.11, 7.54, 7.32], [-6.49, 8.85, 7.76], [-8.11, 6.38, 7.65], [-8.11, 5.2, 8.02], [-6.49, 8.62, 9.9], [1.62, 4.95, 10.26], [-0.0, 2.41, 10.31], [-0.0, 1.26, 10.72], [1.62, 4.58, 12.44], [0.0, 0.91, 12.89], [1.62, 3.44, 12.89], [-8.11, 7.37, 13.35], [-6.49, 5.62, 15.05], [-8.11, 7.01, 15.5], [-6.49, 9.55, 15.5], [0.0, 3.34, 15.96], [-8.11, 6.66, 17.66], [0.0, 2.99, 18.11], [-8.11, 5.52, 18.11], [1.62, 4.38, 18.57], [-6.47, 7.7, 20.3], [1.65, 4.04, 20.76], [0.01, 1.5, 20.73], [0.01, 0.36, 21.15], [1.66, 3.82, 22.98], [-9.68, 5.14, 23.46], [1.63, 2.62, 23.29], [-8.13, 6.51, 23.56], [-1.62, 2.48, 7.32], [-0.0, 3.78, 7.76], [-1.62, 1.31, 7.65], [1.62, 5.2, 8.02], [-0.0, 3.56, 9.9], [-1.62, 4.95, 10.26], [-3.24, 2.41, 10.31], [-0.0, 6.33, 10.72], [-1.62, 4.58, 12.44], [0.0, 5.98, 12.89], [-1.62, 3.44, 12.89], [-1.62, 2.3, 13.35], [0.0, 0.56, 15.05], [-1.62, 1.95, 15.5], [0.0, 4.48, 15.5], [-3.24, 3.34, 15.96], [-1.62, 1.59, 17.66], [-3.24, 2.99, 18.11], [1.62, 5.52, 18.11], [-1.62, 4.38, 18.57], [0.0, 2.65, 20.31], [-1.61, 4.04, 20.7], [-0.0, 6.57, 20.71], [0.0, 5.42, 21.12], [-1.63, 3.78, 22.94], [0.05, 5.09, 23.27], [-1.63, 2.62, 23.3], [-1.64, 1.45, 23.64], [-4.8, 4.91, 48.69], [-8.2, 4.78, 48.3], [-1.47, 4.81, 48.32], [-0.12, 0.48, 48.07], [-6.48, 5.56, 48.25], [-3.15, 5.71, 48.4], [0.13, 5.66, 48.12], [-4.85, 7.96, 48.05], [-1.6, 3.0, 47.96], [1.61, 2.91, 47.98], [-4.83, 3.17, 47.85], [-4.9, 4.56, 46.11], [-3.25, 7.22, 47.04], [-6.51, 7.22, 47.03], [1.6, 4.69, 47.1], [0.01, 2.13, 46.97], [-3.16, 2.17, 46.95], [-4.84, 6.41, 45.84], [-1.61, 1.35, 45.78], [-8.04, 6.34, 45.83], [-1.66, 6.36, 45.9], [-6.48, 3.62, 45.6], [-6.59, 8.77, 45.72], [0.16, 3.73, 45.71], [-3.29, 3.67, 45.56], [-8.19, 4.52, 45.1], [-1.52, 4.47, 45.12], [-4.86, 2.64, 44.38], [1.65, 2.92, 44.51], [-4.85, 6.38, 43.76], [-1.6, 1.31, 43.76], [-6.59, 7.16, 43.16], [-3.12, 7.16, 43.16], [-3.34, 2.1, 43.16], [0.13, 2.1, 43.16], [-4.85, 4.5, 43.11], [1.63, 4.5, 43.11], [-8.09, 4.49, 43.12], [-1.61, 4.49, 43.12], [-1.61, 6.27, 41.98], [-3.23, 3.74, 41.98], [-6.47, 3.74, 41.98], [-8.1, 6.27, 41.98], [-6.47, 8.8, 41.98], [0.01, 3.74, 41.98], [-4.85, 2.98, 40.85], [1.63, 2.98, 40.85], [-4.85, 8.04, 40.85], [-1.61, 2.98, 40.85], [-3.12, 5.38, 40.8], [-6.59, 5.38, 40.8], [0.12, 0.31, 40.8], [-0.11, 5.38, 40.8], [-4.86, 6.16, 40.2], [-1.62, 1.1, 40.2], [-1.61, 4.63, 39.52], [-8.1, 4.63, 39.52], [-4.85, 3.1, 38.84], [1.64, 3.1, 38.84], [-6.59, 3.89, 38.24], [-3.12, 3.89, 38.24], [-0.1, 3.89, 38.24], [-6.36, 8.95, 38.24], [-1.61, 6.29, 38.19], [-8.1, 6.29, 38.19], [-4.85, 6.28, 38.19], [-1.61, 1.22, 38.19], [-1.61, 3.0, 37.06], [0.01, 5.53, 37.06], [-3.23, 5.53, 37.06], [-4.85, 8.06, 37.06], [-6.47, 5.53, 37.06], [0.01, 0.47, 37.06], [-1.61, 4.77, 35.92], [-8.1, 4.77, 35.92], [-4.85, 4.77, 35.93], [1.64, 4.77, 35.93], [-3.12, 2.1, 35.88], [-3.35, 7.17, 35.88], [-6.36, 7.17, 35.88], [-0.11, 2.11, 35.88], [-4.86, 2.89, 35.28], [1.63, 2.89, 35.28], [-1.61, 1.36, 34.6], [-4.85, 6.42, 34.6], [-1.6, 4.89, 33.92], [-8.09, 4.89, 33.92], [-3.34, 5.68, 33.32], [0.13, 5.68, 33.31], [-0.1, 0.62, 33.32], [-6.36, 5.68, 33.31], [-1.61, 3.02, 33.26], [-4.85, 8.08, 33.26], [-4.85, 3.01, 33.27], [1.63, 3.01, 33.27], [1.63, 4.79, 32.14], [0.01, 2.26, 32.14], [-3.23, 2.26, 32.14], [-4.85, 4.79, 32.14], [-3.23, 7.32, 32.14], [-6.47, 7.32, 32.14], [-1.61, 1.5, 31.0], [-4.85, 6.56, 31.0], [-1.61, 6.56, 31.01], [-8.09, 6.56, 31.01], [0.12, 3.89, 30.96], [-3.35, 3.9, 30.96], [-6.36, 3.89, 30.96], [-6.59, 8.96, 30.96], [-1.59, 4.63, 30.41], [-8.13, 4.7, 30.25], [1.63, 2.99, 29.59], [-4.86, 3.34, 29.75], [-1.53, 1.42, 29.02], [-4.93, 6.56, 29.02], [-3.26, 2.32, 28.58], [0.12, 2.22, 28.42], [-6.59, 7.3, 28.43], [-3.19, 7.39, 28.59], [1.61, 4.68, 28.22], [-4.83, 4.7, 28.2], [-1.62, 4.6, 28.31], [-8.1, 4.72, 28.21], [-8.1, 6.22, 26.67], [-6.48, 8.84, 27.14], [0.04, 3.75, 27.12], [-1.6, 6.45, 28.06], [-3.21, 3.77, 27.15], [-6.52, 3.8, 27.17], [1.65, 2.97, 26.13], [-4.87, 2.76, 26.38], [-1.62, 2.93, 26.24], [-4.84, 7.95, 26.27], [0.09, 0.19, 25.76], [-0.01, 5.22, 25.71], [-3.27, 5.14, 25.66], [-6.54, 5.2, 25.74], [-1.57, 1.13, 25.67], [-4.91, 6.19, 25.65], [-1.65, 6.16, 25.43]], "largest_force_eV_per_A": 0.034}, "notes_on_the_results": {"warnings": ["Zn₂SnO₄'s bare levels, and so the dipole, are those of its partly filled plane, and may be far from a real surface's. So may the line-up, where the crystals hardly bond.", "The joined cell has rearranged, moving an atom of Zn in Zn₂SnO₄ by 1.4 Å, and another search could end elsewhere.", "Alone, the slab of Zn₂SnO₄ has rearranged, moving an atom of Zn by 1.4 Å, much as in the joined cell. Its bare levels are that slab's, and the work is measured against it."]}, "run_times": ["structure search with the learned potential PET-MAD and D3 (252 atoms): 849 s on 16 vCPUs (AMD EPYC).", "r²SCAN+rVV10 potentials and edges of a bulk crystal in our DFT code, 2 runs (4 to 14 atoms): 4 to 10 s each on 16 vCPUs (AMD EPYC).", "HSE06 band edges of a bulk crystal in our DFT code, 2 runs (4 to 14 atoms): 6 to 15 s each on 16 vCPUs (AMD EPYC).", "r²SCAN+rVV10 relaxation of a slab in our DFT code, 3 runs (112 to 252 atoms): 71 to 1,032 s each on 16 vCPUs (AMD EPYC, Intel Xeon).", "r²SCAN+rVV10 single point of a slab in our DFT code, 3 runs (112 to 252 atoms): 81 to 266 s each on 16 vCPUs (Intel Xeon)."]}